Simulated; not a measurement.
{"property": "how strain changes a point defect's energies", "host": "wurtzite AlN", "formula": "AlN", "defect": "B on a site of Al paired with an interstitial N", "symbol": "B_Al–N_i", "method": "Plane-wave PAW DFT, in a supercell of 300 sites with one k-point at Γ, Gaussian smearing of 0.01 eV and no symmetry, at 0 K and without vibrations, dispersion or spin–orbit coupling. Each charge starts from its own lowest site, structure and spin, which a search of many sites, rebonded shapes and random moves had found in r²SCAN and HSE06, without strain and with an older build. HSE06 relaxed the atoms to 0.005 eV/Å without strain, and to 0.01 at each strain of the series. DD-r²SCAN and r²SCAN each moved the atoms again, without strain. Each method has its own lattice and elastic constants, and its cutoff's middle is 510 eV in HSE06, 570 eV in DD-r²SCAN and 570 eV in r²SCAN. DD-r²SCAN is a dielectric-dependent global hybrid on r²SCAN, whose 23.6% of exact exchange is the inverse of r²SCAN's optical permittivity. G₀W₀ gives only the slope of the host's gap, on r²SCAN's orbitals and lattice and among 6×6×2 k-points, and warned that its gap or screening isn't converged. Each relaxed cell was searched for lower electronic states, with an open shell's net spin held. A strained one starts from the unstrained structure and magnetic order, so another form may come lower under strain. Dipoles come from the stress less the perfect supercell's, averaged over the defect's own symmetry. Charged formation energies have Kumagai and Oba's correction, with r²SCAN's static permittivity and its slope in the strain. Their dipoles take the band edge's own slope, in place of the program's estimated offset.", "known_error": "Against measurements, and as a share of their mean size, HSE06 missed the volumes of 12 dopants in Si, Ge, GaAs and diamond by 20% on average, the pressure shifts of 16 levels in Si, Ge, GaAs and InP by 19%, and the traceless dipoles of 6 defects in Si and diamond by 26%, with every clear sign right. Most of those levels' shifts are largely the band's own. No other host was checked, and so no oxide or nitride.", "definitions": "Strain and stress are positive in tension. The conventional cell's a lies along x and its b in the plane of x and y, and tensors are listed as xx, yy, zz, yz, xz and xy. The elastic dipole is minus the formation energy's slope in the strain, with the atoms' chemical potentials fixed. The relaxation volume is that energy's slope in the pressure, where 1 Å³ is 6.24 meV/GPa. It's the crystal's change of volume at a fixed number of sites. An atom's listed neighbours are only its nearest, and may leave out bonds that are over about a tenth longer. A charged defect's values depend on where its electrons go, and have the Fermi level tied to the valence band's top unless they name the conduction band. Where a strain splits either edge, dipoles and slopes take its mean, while the series takes the highest valence state and the lowest conduction one. Under biaxial strain the crystal is a film on the named plane with a free face, and under uniaxial stress a bar along the named direction with free sides, both by linear elasticity. Slopes are for the printed orientation under each equivalent plane or direction. The series takes at each sign the one that lowers the energy most, as if the defect could turn. Each charge is oriented and turned by itself, so the difference of two charges' printed slopes needn't be a level's. The values hold only for the printed form and its copies under the host's symmetry. Any form on an unlike site or along an unlike bond (basal instead of along c, or the reverse) wasn't strained, though it can lie close in energy and have slopes of the other sign.", "notes": ["At the charge +1: Another spin lay close in the search, so the spin is uncertain.", "By the search it can also take the charge -3, +2 and +3, at which it wasn't strained."], "host_crystal": {"space_group": "P6_3mc", "a_b_c_Å": {"HSE06": [3.105, 3.105, 4.968], "DD-r²SCAN": [3.094, 3.094, 4.951], "r²SCAN": [3.107, 3.107, 4.979]}, "volume_per_atom_Å3": {"HSE06": 10.37, "DD-r²SCAN": 10.26, "r²SCAN": 10.41}, "bulk_modulus_GPa": {"HSE06": 212, "DD-r²SCAN": 220, "r²SCAN": 210}, "elastic_constants_in_HSE06_GPa": {"C11": 406, "C12": 140, "C13": 110, "C33": 381, "C44": 123, "C66": 133}, "band_gap_eV": {"HSE06": 5.62, "DD-r²SCAN": 6.79, "r²SCAN": 4.91}, "gap_under_pressure_meV_per_GPa": {"HSE06": 43.7, "DD-r²SCAN": 43.8, "r²SCAN": 42.1, "G₀W₀": 47.5}, "dipole_to_add_per_unit_charge_for_the_conduction_band_in_HSE06_eV": [12.2, 12.2, 4.4, 0.0, 0.0, 0.0]}, "states": [{"charge": 1, "net_spin_μB": 2, "structure_in_HSE06": {"point_group_within_0.04_Å": "m", "in_words": "One B has 4 N at 1.60 to 1.63 Å, and lies 0.29 Å from a site of Al, which in the perfect crystal has 4 neighbours at a mean 1.89 Å. One N has 1 N at 1.26 Å, 1 B at 1.62 Å and 1 Al at 2.02 Å, and lies 0.73 Å from a site of N, which in the perfect crystal has 4 neighbours at a mean 1.89 Å. One N has 1 N at 1.26 Å and 2 Al at 1.89 Å, and lies 0.54 Å from a site of N, which in the perfect crystal has 4 neighbours at a mean 1.89 Å. The largest moments, in μB, are 0.76 on N and 0.68 on N.", "nearest_atoms_Å": ["B 0.00 1.31 0.38", "N 0.00 -0.08 -0.46", "N 0.00 -1.23 0.08", "N 1.38 1.92 -0.16", "N -1.38 1.92 -0.16", "N 0.00 1.04 1.99", "Al -1.74 -1.86 0.47", "Al 1.74 -1.86 0.47", "Al 0.00 -0.69 -2.38"]}, "Bader_charges_and_volumes_in_HSE06": "B +2.20 e and 1.9 Å³; N -0.84 e and 10.4 Å³; N -0.99 e and 11.4 Å³; the perfect host's Al +2.48 e and 3.7 Å³; the perfect host's N -2.48 e and 17.0 Å³", "elastic_dipole_eV": {"HSE06": [-6.7, 7.1, 3.7, -2.5, 0.0, 0.0], "DD-r²SCAN": [-6.7, 7.4, 4.1, -2.8, 0.0, 0.0], "r²SCAN": [-6.3, 7.4, 4.1, -2.7, 0.0, 0.0]}, "relaxation_volume_Å3": {"HSE06": 1.1, "DD-r²SCAN": 1.3, "r²SCAN": 1.4}, "relaxation_volume_with_the_Fermi_level_at_the_conduction_band_Å3": {"HSE06": 8.1, "DD-r²SCAN": 8.3, "r²SCAN": 8.2}, "slopes_of_the_formation_energy": {"meV_per_%_of_biaxial_strain": {"(0 0 1)": {"HSE06": 17, "DD-r²SCAN": 16, "r²SCAN": 12}}, "meV_per_%_of_strain_under_uniaxial_stress": {"[1 0 0]": {"HSE06": 95, "DD-r²SCAN": 97, "r²SCAN": 92}, "[1 1 0], [0 1 0]": {"HSE06": -38, "DD-r²SCAN": -40, "r²SCAN": -40}}}}, {"charge": 0, "net_spin_μB": 1, "structure_in_HSE06": {"point_group_within_0.04_Å": "m", "in_words": "One B has 4 N at 1.50 to 1.64 Å, and lies 0.37 Å from a site of Al, which in the perfect crystal has 4 neighbours at a mean 1.89 Å. One N lies between the sites, with 1 N at 1.35 Å, 1 B at 1.50 Å and 1 Al at 2.07 Å. The host's other largest moves are N by 0.38 Å. The largest moments, in μB, are 0.49 on N and 0.23 on N.", "nearest_atoms_Å": ["B 0.65 -0.38 0.00", "N -0.65 0.38 0.00", "N -1.43 0.83 -1.00", "N 1.84 0.53 -0.69", "N 0.64 -0.37 1.64", "N 0.47 -1.85 -0.69", "Al -1.05 0.61 2.02"]}, "Bader_charges_and_volumes_in_HSE06": "B +2.19 e and 1.9 Å³; N -1.12 e and 10.3 Å³", "elastic_dipole_eV": {"HSE06": [5.9, -1.7, -3.3, -3.8, 6.5, -6.6], "DD-r²SCAN": [6.3, -1.6, -3.3, -4.0, 6.9, -6.8], "r²SCAN": [6.1, -1.4, -3.0, -3.8, 6.5, -6.5]}, "relaxation_volume_Å3": {"HSE06": 0.1, "DD-r²SCAN": 0.2, "r²SCAN": 0.3}, "slopes_of_the_formation_energy": {"meV_per_%_of_biaxial_strain": {"(0 0 1)": {"HSE06": -61, "DD-r²SCAN": -66, "r²SCAN": -63}}, "meV_per_%_of_strain_under_uniaxial_stress": {"[1 0 0], [0 1 0]": {"HSE06": -71, "DD-r²SCAN": -74, "r²SCAN": -71}, "[1 1 0]": {"HSE06": 77, "DD-r²SCAN": 78, "r²SCAN": 75}}}}, {"charge": -1, "net_spin_μB": 0, "structure_in_HSE06": {"point_group_within_0.1_Å": "m", "in_words": "One B has 1 N at 1.47 Å and 3 N at 1.64 to 1.69 Å, and lies 0.32 Å from a site of Al, which in the perfect crystal has 4 neighbours at a mean 1.89 Å. One N has 1 N at 1.47 Å and 3 Al at 1.81 to 1.85 Å, and lies 0.48 Å from a site of N, which in the perfect crystal has 4 neighbours at a mean 1.89 Å. One N lies between the sites, with 1 N at 1.47 Å, 1 B at 1.47 Å and 1 Al at 1.97 Å. The host's other largest moves are Al by 0.33 Å.", "nearest_atoms_Å": ["B 1.12 -0.65 0.35", "N -0.97 0.56 -0.73", "N -0.15 0.09 0.39", "N 1.17 -0.68 1.99", "N 2.38 0.22 -0.36", "N 1.00 -2.17 -0.36", "Al -0.67 0.39 -2.51", "Al -0.65 2.16 0.14", "Al -2.20 -0.52 0.13", "Al -0.53 0.30 2.30"]}, "Bader_charges_and_volumes_in_HSE06": "B +2.19 e and 1.9 Å³; N -1.70 e and 12.9 Å³; N -1.60 e and 11.3 Å³", "elastic_dipole_eV": {"HSE06": [8.7, 1.5, -6.7, -3.0, 5.2, -6.2], "DD-r²SCAN": [8.9, 1.6, -6.5, -3.1, 5.4, -6.3], "r²SCAN": [8.8, 1.7, -6.4, -3.0, 5.1, -6.2]}, "relaxation_volume_Å3": {"HSE06": 0.5, "DD-r²SCAN": 0.6, "r²SCAN": 0.7}, "relaxation_volume_with_the_Fermi_level_at_the_conduction_band_Å3": {"HSE06": -6.5, "DD-r²SCAN": -6.4, "r²SCAN": -6.1}, "slopes_of_the_formation_energy": {"meV_per_%_of_biaxial_strain": {"(0 0 1)": {"HSE06": -140, "DD-r²SCAN": -142, "r²SCAN": -140}}, "meV_per_%_of_strain_under_uniaxial_stress": {"[1 0 0], [0 1 0]": {"HSE06": -96, "DD-r²SCAN": -98, "r²SCAN": -96}, "[1 1 0]": {"HSE06": 43, "DD-r²SCAN": 44, "r²SCAN": 42}}}}], "levels": [{"transition": "(+1/0)", "above_the_valence_band_eV": {"HSE06": 1.6, "DD-r²SCAN": 2.14, "r²SCAN": 1.12}, "growth_of_its_distance_from_the_valence_band_meV_per_GPa": {"HSE06": -7, "DD-r²SCAN": -7, "r²SCAN": -7}, "growth_of_its_distance_from_the_conduction_band_meV_per_GPa": {"HSE06": 51, "DD-r²SCAN": 51, "r²SCAN": 49}}, {"transition": "(0/-1)", "above_the_valence_band_eV": {"HSE06": 2.72, "DD-r²SCAN": 3.25, "r²SCAN": 2.16}, "growth_of_its_distance_from_the_valence_band_meV_per_GPa": {"HSE06": 3, "DD-r²SCAN": 3, "r²SCAN": 3}, "growth_of_its_distance_from_the_conduction_band_meV_per_GPa": {"HSE06": 41, "DD-r²SCAN": 41, "r²SCAN": 40}}], "agreement_of_the_methods": "Each of the defect's volumes and slopes has 3 methods. Of the 15 that aren't close to zero, they agree on every sign, and their range is a median 4% of the largest size. They agree on the order of the charges' volumes.", "series_in_HSE06": {"hydrostatic_pressure": {"volume_change_%": [-1.5, 0.0, 1.5], "pressure_GPa": [3.27, 0.0, -3.08], "band_gap_eV": [5.761, 5.623, 5.485], "charge_+1": {"change_in_formation_energy_meV": [23, 0, -23], "the_same_at_the_conduction_band_meV": [162, 0, -160], "mean_distance_from_B_to_its_4_nearest_N_Å": [1.607, 1.615, 1.622], "mean_distance_from_N_to_its_1_nearest_N_Å": [1.261, 1.263, 1.264]}, "charge_0": {"change_in_formation_energy_meV": [1, 0, -1], "mean_distance_from_B_to_its_4_nearest_N_Å": [1.598, 1.605, 1.613], "mean_distance_from_N_to_its_1_nearest_N_Å": [1.35, 1.353, 1.355]}, "charge_-1": {"change_in_formation_energy_meV": [7, 0, -10], "mean_distance_from_B_to_its_2_nearest_N_Å": [1.548, 1.551, 1.555], "mean_distance_from_N_to_its_1_nearest_N_Å": [1.461, 1.465, 1.468]}, "(+1/0)_above_the_valence_band_eV": [1.581, 1.603, 1.624], "(0/-1)_above_the_valence_band_eV": [2.729, 2.723, 2.714]}, "biaxial_strain_on_(0 0 1)": {"strain_%": [-2.0, -1.0, 0.0, 1.0, 2.0], "stress_GPa": [-10.51, -5.05, 0.0, 4.65, 8.92], "volume_change_per_unit_strain": 1.42, "band_gap_eV": [6.014, 5.84, 5.623, 5.405, 5.189], "rise_of_the_valence_top_beyond_its_mean_slope_meV": [28, -2, 0, -4, -15], "charge_+1": {"change_in_formation_energy_meV": [-11, -21, 0, 13, 18], "the_same_at_the_conduction_band_meV": [381, 197, 0, -205, -416], "mean_distance_from_B_to_its_4_nearest_N_Å": [1.606, 1.61, 1.615, 1.62, 1.624], "mean_distance_from_N_to_its_1_nearest_N_Å": [1.259, 1.261, 1.263, 1.265, 1.267]}, "charge_0": {"change_in_formation_energy_meV": [96, 56, 0, -66, -140], "mean_distance_from_B_to_its_4_nearest_N_Å": [1.593, 1.599, 1.605, 1.612, 1.618], "mean_distance_from_N_to_its_1_nearest_N_Å": [1.35, 1.351, 1.353, 1.354, 1.355]}, "charge_-1": {"change_in_formation_energy_meV": [210, 131, 0, -146, -302], "mean_distance_from_B_to_its_2_nearest_N_Å": [1.558, 1.555, 1.551, 1.548, 1.545], "mean_distance_from_N_to_its_1_nearest_N_Å": [1.464, 1.464, 1.465, 1.464, 1.466]}, "(+1/0)_above_the_valence_band_eV": [1.71, 1.679, 1.603, 1.524, 1.445], "(0/-1)_above_the_valence_band_eV": [2.836, 2.798, 2.723, 2.643, 2.56]}, "uniaxial_stress_along_[1 0 0]_unless_another_is_named": {"strain_%": [-1.0, 0.0, 1.0], "stress_GPa": [-3.53, 0.0, 3.35], "volume_change_per_unit_strain": 0.51, "band_gap_eV": [5.698, 5.623, 5.544], "charge_+1": {"direction": ["[1 0 0]", null, "[1 1 0]"], "change_in_formation_energy_meV": [-97, 0, -39], "the_same_at_the_conduction_band_meV": [-22, 0, -118], "mean_distance_from_B_to_its_4_nearest_N_Å": [1.612, 1.615, 1.616], "mean_distance_from_N_to_its_1_nearest_N_Å": [1.261, 1.263, 1.263]}, "charge_0": {"direction": ["[1 1 0]", null, "[1 0 0]"], "change_in_formation_energy_meV": [-79, 0, -73], "mean_distance_from_B_to_its_4_nearest_N_Å": [1.602, 1.605, 1.607], "mean_distance_from_N_to_its_1_nearest_N_Å": [1.352, 1.353, 1.353]}, "charge_-1": {"direction": ["[1 1 0]", null, "[1 0 0]"], "change_in_formation_energy_meV": [-46, 0, -108], "mean_distance_from_B_to_its_2_nearest_N_Å": [1.554, 1.551, 1.551], "mean_distance_from_N_to_its_1_nearest_N_Å": [1.464, 1.465, 1.464]}, "(+1/0)_above_the_valence_band_eV": [1.621, 1.603, 1.569], "(0/-1)_above_the_valence_band_eV": [2.755, 2.723, 2.688]}}, "run_times": ["HSE06 relaxation and search for lower states of the perfect supercell, in the DFT code (300 atoms): 30 s on one H100.", "HSE06 relaxation and search for lower states, in the DFT code, 3 runs (301 atoms): 32 to 38 s each on one H100.", "HSE06 relaxations and searches for lower states under strain of the perfect supercell, in the DFT code, 4 runs (300 atoms): 50 to 97 s each on one H200.", "HSE06 relaxations and searches for lower states under strain, in the DFT code, 3 runs (301 atoms): 178 to 201 s each on one H100.", "DD-r²SCAN relaxation and search for lower states of the perfect supercell, in the DFT code (300 atoms): 43 s on one H200.", "DD-r²SCAN relaxation and search for lower states, in the DFT code, 3 runs (301 atoms): 42 to 44 s each on one H100.", "r²SCAN relaxation and search for lower states of the perfect supercell, in the DFT code (300 atoms): 66 s on 16 vCPUs (AMD EPYC).", "r²SCAN relaxation and search for lower states, in the DFT code, 3 runs (301 atoms): 184 to 571 s each on 16 vCPUs (AMD EPYC, Intel Xeon)."]}